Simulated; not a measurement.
{"formula": "Nb4MoSi3", "space_group": "I4/mcm", "property": "Bader charges", "method": {"name": "r²SCAN, with Bader's analysis of the density", "program": "our DFT code", "known_error": "In our tests on over 100 crystals, our DFT code's and VASP's mean charges of an element differed by 0.01 e in the median, and by about 0.3 e at most, in perchlorates, where our DFT code's match a calculation with all the electrons."}, "notes": ["A Bader charge is not an oxidation state: in a salt it's usually smaller, and in an alloy it also counts how the atoms share the space.", "Our own script averages the atoms' charges, and gives any maximum of the density on a bond between two like atoms of a non-metal or metalloid to those atoms.", "Electrons between the atoms, as in an electride, count as an atom's unless the density has a maximum there."], "values": {"mean_charges_e": {"Nb": 0.83, "Mo": 0.1, "Si": -1.14}, "mean_basin_volumes_Å3": {"Nb": 14.6, "Mo": 15.7, "Si": 16.9}}, "structure": {"cell": {"a": 9.965, "c": 5.029}, "sites": [["Nb", "16k", 0.0786, 0.2199, 0], ["Mo", "4b", 0, 0.5, 0.25], ["Si", "4a", 0, 0, 0.25], ["Si", "8h", 0.161, 0.661, 0]], "relaxed_in": "r²SCAN", "starting_structure": "a guess, made by putting other elements into another crystal's structure, and relaxing or resizing it with learned potentials"}, "ground_state": {"method": "r²SCAN", "program": "our DFT code", "energy_above_hull_meV_per_atom": 10, "magnetic_order": "none"}, "run_times": {"this_property": ["Our DFT code, r²SCAN single point with Bader charges (16 atoms, 360 k-points): 48 s on 4 vCPUs (AMD EPYC)."]}}